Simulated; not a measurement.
{"formula": "CsEu(NH2)3", "space_group": "C2/c", "property": "magnetic ground state among collinear orders", "method": {"name": "r²SCAN", "program": "dft", "known_error": "On compounds whose moments are Eu's in our tests, it told rightly whether a magnet has a net moment or is an antiferromagnet in 40 of 65, gave a net moment to 25 of the 51 antiferromagnets, and gave moments to all 6 that have no magnetic order. Its competing phases and elements may have used any of our builds. Put on one zero, their energies agreed within 0.13 meV per atom in nine of ten, but about one magnetic run in fifty ended in another state."}, "notes": ["The moments are spins alone, and a site's is that within a sphere whose radius is about 0.4 of its atom's shortest bond.", "The polarisation is averaged over about 0.1 eV.", "r²SCAN can make the volume of a compound of divalent Eu 5% too small.", "r²SCAN can choose the wrong magnetic order in a metal."], "caution": "Some of these results are doubtful; see the notes after them.", "values": {"magnetic_order": "ferromagnetic", "kind_of_order_is_decided_in_this_method": false, "net_moment_μB_per_formula_unit": 6.91, "magnetisation_T": 0.53, "site_moments_μB": {"Eu": 6.68}, "spin_polarisation_at_fermi_level_percent": 82, "list_of_orders": [{"order": "parallel spins", "energy_meV_per_magnetic_atom": 0}, {"order": "spins opposed in none of the Eu–Eu pairs at 3.51 Å, all at 7.06 Å and half at 7.21 Å", "energy_meV_per_magnetic_atom": 0.3}, {"order": "spins opposed in none of the Eu–Eu pairs at 3.51 Å, none at 7.06 Å and all at 7.21 Å", "energy_meV_per_magnetic_atom": 0.3}, {"order": "spins opposed in half of the Eu–Eu pairs at 3.51 Å, half at 7.06 Å and none at 7.21 Å", "energy_meV_per_magnetic_atom": 13.5}, {"order": "spins opposed in all of the Eu–Eu pairs at 3.51 Å, all at 7.06 Å and none at 7.21 Å", "energy_meV_per_magnetic_atom": 19.4}]}, "structure": {"cell": {"a": 7.352, "b": 12.407, "c": 7.028, "beta": 108.69}, "sites": [["Cs", "4e", 0, 0.2964, 0.25], ["Eu", "4a", 0, 0, 0], ["N", "4e", 0, 0.8426, 0.25], ["N", "8f", 0.2457, 0.0735, 0.3368], ["H", "8f", 0.1075, 0.2093, 0.8238], ["H", "8f", 0.1535, 0.4856, 0.6101], ["H", "8f", 0.1742, 0.3674, 0.6992]], "relaxed_in": "r²SCAN", "starting_structure": "a guess, made by putting other elements into another crystal's structure, and relaxing or resizing it with learned potentials"}, "ground_state": {"method": "r²SCAN", "program": "dft", "energy_above_hull_meV_per_atom": 0}, "notes_on_the_results": {"notes": ["By their coarse meshes of k-points, the list's energies can be several meV off.", "The magnetic order is undecided, since the lowest states are too close to rank with confidence. One of them has opposed spins and no net moment, and the values are for another.", "This is the lowest state found from nine collinear starts. The list's distances and energies, per Eu, are from rougher runs with fewer k-points, on the structure relaxed from parallel spins. With the full k-points, and relaxed only where that promised a gain, the best other state lies 0.2 meV per Eu higher. The list leaves out further states, from +13.6 up.", "r²SCAN puts europium's filled 4f states too high, which often closes a gap, and then makes its magnetic order and spin polarisation unreliable. In that functional the crystal's electrons nearly fill whole bands, so the real one may well be a semiconductor."]}}